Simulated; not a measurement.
{"title": "Ordered monolayers of R–OH (R = butyl) on bare anatase TiO₂(101)", "method": "Plane-wave PAW DFT in VASP 6.6.1, at 0 K with no vibrations. rev-vdW-DF2 relaxed the structures, and r²SCAN+rVV10, optB88-vdW and BEEF-vdW are single points on those. The three vdW-DFs use VASP's recommended PAW datasets at 500 eV, and r²SCAN+rVV10 harder ones at 600 eV. The single points have real-space projectors, a dipole correction and on a metal a finer mesh of k-points than the relaxations. Smearing is Gaussian, of 0.15 eV on a metal and otherwise 0.03, and energies are extrapolated to none. At each density, rigid molecules with extended chains were packed from random starts, the learned potential PET-MAD-S with D3 relaxed and varied the best of those, and DFT relaxed the lowest few. The free molecule is the lowest of up to four conformers, with its chain extended. A second search on the potential began from the lowest arrangements of the heads and their protons that it had found with ethyl tails. Where a layer seemed to lie too high it had a further start, which was built from a like layer with another tail or on a like face, or came from a longer search on the potential.", "known_errors": "This kind of calculation missed our marks against measured monolayers, each of which was compared at its measured density, or else at the one with the lowest energy per molecule. For 33 layers the change of work function was off by 0.5 to 0.6 eV (69 to 87%, by the functional), mostly too negative, which is about as poor as guessing one value. Only 8 of those were measured from a clean face, and there rev-vdW-DF2 was off by 0.4 eV (56%). The tilts of 22 were off by 23° (109%), mostly too large. The thicknesses of 13 were off by 18%, and the densities of 18 by 19%, both mostly too small. The energies are unchecked. A second, harder search of 55 random layers found a packing over 0.1 eV lower for 3 of them, by up to 0.3 eV (16%). It moved their changes of work function, which depend strongly on the packing, by about 0.14 eV (12%) on average, and by up to 1.6 eV. Finer k-points moved 16 layers' energies by at most 0.02 eV (0.3% on average). The layer is a perfect crystal with at most three molecules in its cell, on a flat face. So small a cell can space the heads unevenly, which overstates a layer's crowding. A real layer has disordered chains, domains and pinholes, and may rebuild the face, as thiolates do on Cu, Ag and Au by binding adatoms. The search started from the stated form of the head, with acidic protons free to move, so another form may be lower. No barrier to forming the layer, or to its falling apart, was calculated. The energies leave out the entropy that a gas loses on binding, and any solvent, so they don't by themselves say which density forms. ", "face": {"name": "bare anatase TiO₂(101)", "made": "The slab was cut from the bulk crystal, with 4 corrugated layers, of which the lowest is held. Its back is bare and relaxed. It keeps the lattice constants of r²SCAN+rVV10, and was relaxed again in each layer's own cell."}, "molecule": {"formula": "C₄H₁₀O", "smiles": "OCCCC", "R": "butyl"}, "equation": "R–OH → RO* + H*", "notation": "* marks what is on the face, and a negative energy is downhill from the clean face and the gas. The H* is on one of the face's anions. A tilt is from the face's normal, and the thickness runs from the clean face's highest atom to each molecule's highest, both other than H, and is averaged over the cell's molecules. The change of work function is that of the vacuum level over the face, against that under the slab. It leaves out band bending.", "layers": [{"molecules_per_nm²": 5.17, "area_per_molecule_Å²": 19.3, "molecules_in_the_cell": 2, "k_points": "3×3", "energy_of_the_equation_per_molecule_eV": {"rev-vdW-DF2": -1.18, "r²SCAN+rVV10": -1.3, "optB88-vdW": -1.4, "BEEF-vdW": -0.85}, "energy_per_area_in_rev-vdW-DF2_eV_per_nm²": -6.1, "change_of_work_function_eV": {"rev-vdW-DF2": -1.85, "r²SCAN+rVV10": -1.82, "optB88-vdW": -1.85, "BEEF-vdW": -1.79}, "tilt_of_each_tail_degrees": [35, 14], "thickness_Å": 5.7, "gauche_bonds_within_the_cell's_tails": 0, "each_molecule's_bonds_to_the_face_Å": ["O–Ti 1.95", "O–Ti 2.19"], "packings_relaxed_with_the_potential": 398, "DFT's_other_packings_above_it_eV_per_molecule": [0.03, 0.08, 0.12], "notes_on_the_results": {"doubts": ["Protons moved as it relaxed. In each cell the molecules have given 1 to the face, where by the equation they give 2. The values are of the relaxed structure."]}}, {"molecules_per_nm²": 3.45, "area_per_molecule_Å²": 29.0, "molecules_in_the_cell": 2, "k_points": "2×2", "energy_of_the_equation_per_molecule_eV": {"rev-vdW-DF2": -1.23, "r²SCAN+rVV10": -1.34, "optB88-vdW": -1.45, "BEEF-vdW": -0.96}, "energy_per_area_in_rev-vdW-DF2_eV_per_nm²": -4.2, "change_of_work_function_eV": {"rev-vdW-DF2": -1.72, "r²SCAN+rVV10": -1.75, "optB88-vdW": -1.73, "BEEF-vdW": -1.72}, "tilt_of_each_tail_degrees": [62, 66], "thickness_Å": 4.0, "gauche_bonds_within_the_cell's_tails": 0, "each_molecule's_bonds_to_the_face_Å": ["O–Ti 2.26", "O–Ti 2.25"], "packings_relaxed_with_the_potential": 393, "DFT's_other_packings_above_it_eV_per_molecule": [0.03, 0.06, 0.06], "doubts": ["Some of these results are doubtful; see the notes after them."], "notes_on_the_results": {"doubts": ["Protons moved as it relaxed. In each cell the molecules have given none to the face, where by the equation they give 2. The values are of the relaxed structure."]}}, {"molecules_per_nm²": 2.58, "area_per_molecule_Å²": 38.7, "molecules_in_the_cell": 1, "k_points": "3×3", "energy_of_the_equation_per_molecule_eV": {"rev-vdW-DF2": -1.23, "r²SCAN+rVV10": -1.37, "optB88-vdW": -1.45, "BEEF-vdW": -0.95}, "energy_per_area_in_rev-vdW-DF2_eV_per_nm²": -3.2, "change_of_work_function_eV": {"rev-vdW-DF2": -1.86, "r²SCAN+rVV10": -1.89, "optB88-vdW": -1.87, "BEEF-vdW": -1.85}, "tilt_of_each_tail_degrees": [86], "thickness_Å": 2.8, "gauche_bonds_within_the_cell's_tails": 0, "each_molecule's_bonds_to_the_face_Å": ["O–Ti 2.24"], "packings_relaxed_with_the_potential": 169, "DFT's_other_packings_above_it_eV_per_molecule": [0.01, 0.04, 0.08], "doubts": ["Some of these results are doubtful; see the notes after them."], "notes_on_the_results": {"doubts": ["Protons moved as it relaxed. In each cell the molecules have given none to the face, where by the equation they give 1. The values are of the relaxed structure."]}}], "between_the_densities": {"molecules_per_nm²_with_the_lowest_energy_per_molecule": {"rev-vdW-DF2": 3.45, "r²SCAN+rVV10": 2.58, "optB88-vdW": 2.58, "BEEF-vdW": 3.45}, "one_density_is_within_0.05_eV_of_the_lowest_in_every_method": true, "energy_of_each_added_molecule_eV": {"from 2.58 to 3.45 per nm²": {"rev-vdW-DF2": -1.2, "r²SCAN+rVV10": -1.3, "optB88-vdW": -1.4, "BEEF-vdW": -1.0}, "from 3.45 to 5.17 per nm²": {"rev-vdW-DF2": -1.1, "r²SCAN+rVV10": -1.2, "optB88-vdW": -1.3, "BEEF-vdW": -0.6}}, "note": "An added molecule's energy is a small difference between two layers, which magnifies their errors several times."}, "structure_of_one_layer": {"molecules_per_nm²": 5.17, "cell_Å": [[1.888, 5.124, 0.0], [-7.55, 0.0, 0.0], [0.0, 0.0, 36.0]], "atoms_Å": ["O -3.78 1.53 1.00 held", "Ti -3.78 3.12 1.88 held", "O -5.66 3.63 1.66 held", "O -3.78 5.08 2.40 held", "Ti -3.78 0.34 2.41 held", "O -3.78 2.17 3.38 held", "O -5.66 5.03 4.48", "Ti 0.01 1.64 5.33", "O -5.66 2.07 5.40", "O 0.00 3.57 6.00", "Ti -5.66 3.94 6.10", "O 0.00 0.63 6.89", "O -5.63 3.55 8.06", "Ti 0.01 0.20 8.86", "O -5.66 0.63 8.95", "O 0.01 2.12 9.49", "Ti -5.67 2.50 9.73", "O -5.69 4.32 10.45", "O -5.78 2.13 11.63", "Ti -5.68 3.89 12.47", "O -0.00 4.39 12.52", "O -0.02 0.68 13.42", "Ti -5.66 1.13 13.38", "O -5.63 2.86 14.01", "O -0.00 1.53 1.00 held", "Ti -0.00 3.12 1.88 held", "O -1.89 3.63 1.66 held", "O -0.00 5.08 2.40 held", "Ti -0.00 0.34 2.41 held", "O -0.00 2.17 3.38 held", "O -1.88 5.04 4.48", "Ti -3.78 1.67 5.32", "O -1.89 2.07 5.39", "O -3.77 3.57 5.97", "Ti -1.88 3.93 6.05", "O -3.78 0.64 6.89", "O -1.91 3.55 8.03", "Ti -3.79 0.27 8.79", "O -1.89 0.63 8.92", "O -3.77 2.09 9.61", "Ti -1.86 2.48 9.61", "O -1.89 4.31 10.39", "O -1.73 2.14 11.60", "Ti -1.96 4.08 12.26", "O -3.82 4.35 12.42", "O -3.79 0.78 12.90", "Ti -1.85 1.11 13.13", "O -2.03 2.95 13.94", "O -5.13 0.32 15.07", "C -5.70 0.48 16.36", "C -5.66 -0.84 17.13", "C -5.88 -0.66 18.63", "C -5.80 -1.98 19.41", "H -5.12 1.25 16.91", "H -6.74 0.85 16.28", "H -4.68 -1.32 16.96", "H -6.41 -1.54 16.70", "H -6.85 -0.17 18.82", "H -5.11 0.03 19.02", "H -6.58 -2.68 19.09", "H -4.83 -2.48 19.25", "H -5.92 -1.82 20.49", "O -2.46 0.56 15.16", "C -1.91 -0.52 15.97", "C -2.07 -0.21 17.46", "C -1.86 -1.47 18.31", "C -1.96 -1.19 19.81", "H -2.42 -1.46 15.70", "H -0.86 -0.63 15.68", "H -3.08 0.19 17.64", "H -1.35 0.58 17.75", "H -0.88 -1.92 18.08", "H -2.61 -2.22 18.02", "H -1.20 -0.47 20.14", "H -2.95 -0.77 20.07", "H -1.82 -2.11 20.40", "H -2.72 3.25 14.58", "H -3.47 0.47 15.16"]}, "run_times": ["rev-vdW-DF2 relaxation of a molecule in VASP, with the learned potential PET-MAD-S choosing the steps, 2 runs (15 atoms): 256 to 331 s each on 32 vCPUs (AMD EPYC).", "single points of a molecule in VASP, in rev-vdW-DF2, optB88-vdW, BEEF-vdW (15 atoms): 272 s on 32 vCPUs (AMD EPYC).", "single points of a molecule in VASP, in r²SCAN+rVV10 (15 atoms): 201 s on 32 vCPUs (AMD EPYC).", "search over packings with the learned potential PET-MAD-S and D3, 12 runs (66 to 102 atoms): 515 to 1,306 s each on 32 vCPUs (AMD EPYC, Intel Xeon).", "rev-vdW-DF2 relaxation in VASP, with the learned potential PET-MAD-S choosing the steps, 15 runs (63 to 102 atoms): 365 to 1,175 s each on 32 vCPUs (AMD EPYC, Intel Xeon).", "rev-vdW-DF2 relaxation in VASP, with the learned potential PET-MAD-S choosing the steps, 3 runs (48 atoms): 664 to 1,053 s each on 16 vCPUs (AMD EPYC).", "single points in VASP, in rev-vdW-DF2, optB88-vdW, BEEF-vdW, 4 runs (63 to 102 atoms): 366 to 738 s each on 32 vCPUs (AMD EPYC, Intel Xeon).", "single points in VASP, in r²SCAN+rVV10, 5 runs (48 to 102 atoms): 880 to 1,304 s each on 32 vCPUs (AMD EPYC, Intel Xeon).", "single points in VASP, in rev-vdW-DF2, with spin, 3 runs (63 to 102 atoms): 314 to 638 s each on 32 vCPUs (AMD EPYC, Intel Xeon).", "single points in VASP, in rev-vdW-DF2, optB88-vdW, BEEF-vdW (48 atoms): 740 s on 16 vCPUs (AMD EPYC).", "search over packings with the learned potential PET-MAD-S and D3, 6 runs (57 to 63 atoms): 183 to 579 s each on 16 vCPUs (AMD EPYC, Intel Xeon)."]}